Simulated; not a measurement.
{"formula": "Ca3Ir(CN)3", "space_group": "P6_3/m", "property": "effective masses", "method": {"name": "r²SCAN without spin–orbit coupling or phonons, as the bare bands' conductivity masses, averaged over each edge's carriers at 300 K", "program": "The DFT code and BoltzTraP2 26.3.1", "known_error": "We have no test on bands as narrow as its holes', whose masses depend strongly on the functional, and whose real carriers often hop as small polarons, while in our tests the electrons' masses of 12 semiconductors were 8% off HSE06's."}, "notes": ["A carrier's mass is the harmonic mean over directions.", "The distance to the next band is the least at one k-point, among the states within 0.1 eV of the edge.", "Coordinates of k are in the reciprocal axes of the conventional cell."], "caution": "Some of these results are doubtful; see the notes after them.", "values": {"electron_mass_mₑ": 0.72, "electron_masses_by_direction_mₑ": {"in the ab plane": 0.56, "along c": 1.7}, "electron_density_of_states_mass_mₑ": 0.78, "effective_density_of_conduction_states_at_300_K_per_cm3": 1.7e+19, "conduction_bottom_at": "Γ", "distance_to_the_next_conduction_band_eV": 0.95, "hole_mass_mₑ": 3.2, "hole_masses_by_direction_mₑ": {"in the ab plane": 3.0, "along c": 3.6}, "hole_density_of_states_mass_mₑ": 11, "effective_density_of_valence_states_at_300_K_per_cm3": 9.3e+20, "valence_top_at": "near k = (0.32, 0.32, 0.24)", "distance_to_the_next_valence_band_eV": 0.0}, "structure": {"cell": {"a": 8.564, "c": 5.067}, "sites": [["Ca", "6h", 0.3566, 0.0626, 0.25], ["Ir", "2c", "1/3", "2/3", 0.25], ["C", "6h", 0.1353, 0.7044, 0.25], ["N", "6h", 0.0185, 0.748, 0.25]], "relaxed_in": "r²SCAN", "starting_structure": "a guess, made by putting other elements into a known structure and scaling its cell"}, "ground_state": {"method": "r²SCAN", "program": "dft", "energy_above_hull_meV_per_atom": 13, "magnetic_order": "none"}, "notes_on_the_results": {"notes": ["Two bands meet at the valence top.", "HSE06 puts the valence top near k = (0.3, 0.3, 0.13), so the holes' masses may differ from these.", "The remaining notes are on the crystal's structure and ground state.", "At its size, the gap in r²SCAN is typically 20 to 40% too narrow, by our tests, and can be under half the real one."]}, "run_times": {"this_property": ["r²SCAN single point with band energies, 5 runs (20 atoms, 96 k-points): from 11 s (bands at 25 k-points) to 20 s (bands at 320 k-points) on 16 vCPUs (AMD EPYC), summing to 82 s.", "r²SCAN single point with band energies (20 atoms, 96 k-points, bands at 1 k-point): 13 s on 4 vCPUs (AMD EPYC).", "BoltzTraP2, band interpolation and Boltzmann transport (20 atoms, 3 bands, 393 irreducible k-points): 4 s on 4 vCPUs (Intel Xeon).", "Together these used 23 vCPU-minutes."]}}